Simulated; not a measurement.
{"series": "Pairs of Hf on a site of Al with a defect on a site of O in θ-Al2O3, at the charge -1", "what_changes": "the partner", "about": "These values are gathered from the members' own records, and the series may have further members that aren't given here. A pair of members is compared in the methods that have both. The methods disagree on it if two put it in opposite orders, each by more than any stated margin, and it's otherwise too close to tell if one is within that margin. Signs are counted likewise. A percentage is null where the mean size is within the margin. Agreement between methods doesn't show that they're right.", "quantities": [{"quantity": "the relaxation volume with the Fermi level tied to the valence band's edge, in Å³", "methods_and_checks": ["Plane-wave PAW DFT, from supercells' stresses, with each method on its own lattice. Against measurements, and as a share of their mean size, HSE06 missed the volumes of 12 dopants in Si, Ge, GaAs and diamond by 20% on average, the pressure shifts of 16 levels in Si, Ge, GaAs and InP by 19%, and the traceless dipoles of 6 defects in Si and diamond by 26%, with every clear sign right. Most of those levels' shifts are largely the band's own. No other host was checked, and so no oxide or nitride."], "members": [{"member": "F on a site of O", "HSE06": 15.2, "DD-r²SCAN": 15.1, "r²SCAN": 15.2}, {"member": "N on a site of O", "HSE06": 14.5, "DD-r²SCAN": 14.4, "r²SCAN": 14.4}, {"member": "a vacancy of O", "HSE06": 8.4, "DD-r²SCAN": 8.3, "r²SCAN": 8.3}], "agreement": {"margin": 0.7, "all methods": {"on_each_member's_sign": {"agree": 3, "disagree": 0}, "on_each_pair's_order": {"agree": 2, "disagree": 0, "too_close_to_tell": 1}}, "DD-r²SCAN against HSE06": {"on_each_member's_sign": {"agree": 3, "disagree": 0}, "on_each_pair's_order": {"agree": 2, "disagree": 0, "too_close_to_tell": 1}, "mean_difference": -0.1, "mean_absolute_difference_as_percent_of_the_mean_size": 0.8, "mean_absolute_difference_in_changes_between_members_as_percent_of_their_mean_size": 0.0}, "r²SCAN against HSE06": {"on_each_member's_sign": {"agree": 3, "disagree": 0}, "on_each_pair's_order": {"agree": 2, "disagree": 0, "too_close_to_tell": 1}, "mean_difference": -0.0667, "mean_absolute_difference_as_percent_of_the_mean_size": 0.5, "mean_absolute_difference_in_changes_between_members_as_percent_of_their_mean_size": 1.5}}}]}